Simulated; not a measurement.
{"series": "Adsorption of the chlorosilanes on hydroxylated β-Ga₂O₃(010), with 5.8 terminal OH and 5.8 bridging OH per nm²", "what_changes": "the number of Cl", "about": "These values are gathered from the members' own records, and the series may have further members that aren't given here. A pair of members is compared in the methods that have both. The methods disagree on it if two put it in opposite orders, each by more than any stated margin, and it's otherwise too close to tell if one is within that margin. Signs are counted likewise. A percentage is null where the mean size is within the margin. Agreement between methods doesn't show that they're right.", "quantities": [{"quantity": "adsorption energy, in eV", "methods_and_checks": ["Plane-wave PAW DFT, with one adsorbate in a periodic slab's cell. A learned potential proposed the poses, r²SCAN+rVV10 relaxed the best, and the other functionals took its lowest structure, which they relaxed again on metals and left as it was elsewhere, so another form may be lower in them. Each value is for the lowest structure found in which the adsorbate stays whole, counted from the clean slab and the free adsorbate, and is negative for binding. A member that reacted in every start, or in effect in its lowest structure, is missing. Reactions weren't searched for and no barrier was calculated, so a member with no remark on a lower product may be only metastable too. Members can also differ in their cell, as each one's coverage shows, and unlike surfaces in their slab's thickness and in how fully they're ended."], "members": [{"member": "SiH4", "note": "0.7 per nm²; no bond to the surface; counted from a metastable form of the clean slab; its class is unchecked against measurements", "r²SCAN+rVV10": -0.35, "rev-vdW-DF2": -0.26, "RPBE-D3": -0.27, "HSE06-D3": -0.37, "ωB97M-V": -0.37}, {"member": "SiH2Cl2", "note": "0.7 per nm²; Si bonded to the surface's O at 1.77 Å, hydrogen-bonded, with 2 O–H bonds of the slab opened; counted from a metastable form of the clean slab; the search also met a lower product of a reaction, at -1.74 eV in r²SCAN+rVV10; its class is unchecked against measurements", "r²SCAN+rVV10": -1.03, "rev-vdW-DF2": -0.72, "RPBE-D3": -0.48, "HSE06-D3": -1.09, "ωB97M-V": -0.89}, {"member": "SiHCl3", "note": "0.7 per nm²; Si bonded to the surface's O at 1.74 Å, hydrogen-bonded, with 2 O–H bonds of the slab opened; counted from a metastable form of the clean slab; the search also met a lower product of a reaction, at -1.58 eV in r²SCAN+rVV10; its class is unchecked against measurements", "r²SCAN+rVV10": -1.48, "rev-vdW-DF2": -1.16, "RPBE-D3": -0.89, "HSE06-D3": -1.59, "ωB97M-V": -1.39}, {"member": "SiCl4", "note": "0.7 per nm²; Si bonded to the surface's O at 1.75 Å, hydrogen-bonded, with 2 O–H bonds of the slab opened; counted from a metastable form of the clean slab; the search also met a lower product of a reaction, at -2.00 eV in r²SCAN+rVV10; its class is unchecked against measurements", "r²SCAN+rVV10": -1.2, "rev-vdW-DF2": -0.85, "RPBE-D3": -0.45, "HSE06-D3": -1.32, "ωB97M-V": -1.22}], "agreement": {"margin": 0.05, "all methods": {"on_each_member's_sign": {"agree": 4, "disagree": 0}, "on_each_pair's_order": {"agree": 5, "disagree": 0, "too_close_to_tell": 1}}, "rev-vdW-DF2 against r²SCAN+rVV10": {"on_each_member's_sign": {"agree": 4, "disagree": 0}, "on_each_pair's_order": {"agree": 6, "disagree": 0}, "mean_difference": 0.268, "mean_absolute_difference_as_percent_of_the_mean_size": 26.4, "mean_absolute_difference_in_changes_between_members_as_percent_of_their_mean_size": 22.2}, "RPBE-D3 against r²SCAN+rVV10": {"on_each_member's_sign": {"agree": 4, "disagree": 0}, "on_each_pair's_order": {"agree": 5, "disagree": 0, "too_close_to_tell": 1}, "mean_difference": 0.492, "mean_absolute_difference_as_percent_of_the_mean_size": 48.5, "mean_absolute_difference_in_changes_between_members_as_percent_of_their_mean_size": 57.6}, "HSE06-D3 against r²SCAN+rVV10": {"on_each_member's_sign": {"agree": 4, "disagree": 0}, "on_each_pair's_order": {"agree": 6, "disagree": 0}, "mean_difference": -0.0775, "mean_absolute_difference_as_percent_of_the_mean_size": 7.6, "mean_absolute_difference_in_changes_between_members_as_percent_of_their_mean_size": 9.8}, "ωB97M-V against r²SCAN+rVV10": {"on_each_member's_sign": {"agree": 4, "disagree": 0}, "on_each_pair's_order": {"agree": 6, "disagree": 0}, "mean_difference": 0.0475, "mean_absolute_difference_as_percent_of_the_mean_size": 6.7, "mean_absolute_difference_in_changes_between_members_as_percent_of_their_mean_size": 16.6}}}]}